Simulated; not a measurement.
{"material": "amorphous Ge₁₂Sb₁₁Se₅₁.₆S₂₅.₄", "family": "chalcogenide glasses", "design": {"Ge": 12, "As": 0, "Sb": 11, "Si": 0, "Ga": 0, "chalcogens": {"Se": 67, "S": 33}}, "nominal_atomic_percent": {"Ge": 12, "Sb": 11, "Se": 51.59, "S": 25.41}, "method": "One small cell of this glass. Two learned potentials were used, both NEPs fitted to r²SCAN-D3. The second is the first, fitted further with 1,739 structures of Sb with S, Se or Te. The second quenched this cell from the melt, at the density of its own larger glasses. The first's quench, which is also among the runs, only gave the glass's own record its density. r²SCAN-D3 in the DFT code relaxed the atoms without spin, with the volume held, and HSE06 was run on the result. A gap lies between a cell's highest filled and lowest empty levels at Γ. The gap without tail states leaves about four orbitals per hundred atoms out of each band. The formation energy is from the elements' crystals, with no correction. The quench is many orders of magnitude faster than any real melt's, and the glass has no hydrogen or pores, so a deposited film may be denser or lighter. This composition may crystallise or unmix when it is really melted. The potentials' structures are approximate, which can leave the gaps a little too narrow, and the second's haven't been compared with measurements.", "check_against_measurements": "None of these values has been checked against measurements.", "atoms_in_the_cell": {"Ge": 10, "S": 20, "Sb": 8, "Se": 41}, "shows_crystalline_order": false, "formation_energy_ev_per_atom": -0.116, "r2scan_gap_ev": null, "r2scan_gap_without_tail_states_ev": 1.918, "hse06_gap_ev": null, "hse06_gap_without_tail_states_ev": 2.538, "relaxation": {"converged": true, "largest_force_left_ev_per_angstrom": 0.047}, "structure_from_the_learned_potential": {"cubic_cell_side_angstrom": 13.502, "positions_angstrom": {"Ge": [[13.397, 3.68, 12.509], [10.037, 10.568, 5.496], [5.136, 5.583, 12.356], [0.408, 3.621, 6.673], [1.003, 0.606, 8.153], [2.881, 3.417, 0.624], [9.978, 10.835, 1.943], [5.064, 7.287, 9.979], [9.155, 1.27, 12.036], [9.024, 13.146, 3.388]], "S": [[10.104, 10.112, 13.347], [10.752, 11.135, 8.649], [4.084, 6.228, 8.255], [6.695, 12.057, 7.91], [7.963, 1.568, 3.136], [7.44, 6.197, 6.572], [3.501, 9.436, 4.065], [1.068, 2.186, 0.212], [9.572, 12.795, 5.526], [7.899, 13.38, 13.225], [7.894, 11.376, 2.573], [1.957, 2.588, 7.916], [8.237, 9.466, 6.152], [6.182, 5.532, 0.814], [11.703, 10.361, 7.028], [3.765, 7.292, 11.827], [12.121, 2.464, 11.125], [0.934, 4.934, 11.006], [6.694, 5.917, 10.768], [4.17, 2.376, 2.163]], "Sb": [[6.383, 11.046, 5.657], [6.958, 5.664, 4.246], [2.214, 5.518, 3.929], [5.949, 4.655, 7.786], [5.668, 0.751, 12.551], [13.104, 6.993, 10.946], [5.019, 0.312, 8.234], [6.991, 10.784, 11.052]], "Se": [[6.643, 9.088, 13.051], [4.443, 9.293, 6.058], [8.711, 2.703, 4.897], [1.237, 11.264, 10.23], [0.249, 7.288, 3.967], [5.82, 9.35, 9.185], [1.667, 13.46, 4.688], [4.75, 12.061, 11.48], [3.969, 3.536, 11.975], [10.023, 9.395, 9.887], [10.979, 9.481, 3.587], [10.425, 3.911, 3.848], [12.202, 0.576, 7.619], [0.565, 5.913, 7.364], [6.777, 8.118, 3.362], [0.952, 12.339, 1.309], [11.759, 2.866, 7.353], [9.419, 5.979, 3.383], [4.735, 3.522, 5.746], [8.68, 3.609, 12.355], [0.476, 10.283, 0.246], [12.457, 6.673, 5.822], [8.856, 0.629, 9.759], [7.17, 3.519, 0.662], [12.718, 7.093, 0.022], [12.946, 10.93, 11.723], [0.767, 3.387, 4.331], [10.82, 5.874, 10.311], [4.551, 8.06, 2.631], [1.473, 0.086, 10.429], [0.598, 11.685, 3.55], [10.966, 12.997, 2.059], [4.446, 0.353, 1.373], [2.285, 5.592, 1.31], [11.459, 0.904, 12.536], [2.068, 12.427, 6.787], [10.175, 7.412, 8.621], [12.002, 4.921, 0.513], [5.567, 1.321, 5.879], [8.815, 8.324, 13.435], [6.78, 1.759, 9.601]]}}, "structure_relaxed_by_dft": {"cubic_cell_side_angstrom": 13.502, "positions_angstrom": {"Ge": [[13.253, 3.756, 12.363], [9.951, 10.584, 5.647], [5.182, 5.43, 12.153], [0.408, 3.432, 6.549], [0.985, 0.389, 8.298], [2.832, 3.444, 0.436], [9.962, 10.813, 2.062], [4.982, 7.25, 9.896], [9.235, 1.225, 11.929], [9.023, 13.167, 3.461]], "S": [[10.241, 10.092, 13.492], [11.027, 11.039, 8.808], [3.84, 6.256, 8.238], [6.542, 12.287, 8.129], [7.878, 1.548, 3.294], [7.17, 6.123, 6.54], [3.907, 10.11, 3.902], [0.991, 2.267, 0.042], [9.532, 12.806, 5.607], [7.989, 13.446, 13.245], [7.875, 11.426, 2.635], [1.861, 2.424, 7.964], [8.122, 9.654, 6.469], [6.388, 5.31, 0.541], [11.682, 10.243, 7.087], [3.888, 7.228, 11.865], [12.114, 2.408, 10.969], [0.866, 4.971, 10.875], [6.642, 5.843, 10.495], [4.163, 2.38, 1.886]], "Sb": [[6.419, 11.328, 5.845], [6.766, 5.702, 4.14], [2.16, 5.355, 3.831], [5.61, 4.622, 7.667], [5.786, 0.633, 12.28], [13.009, 6.99, 10.586], [5.192, 0.79, 8.37], [6.917, 10.618, 11.076]], "Se": [[6.856, 9.063, 13.172], [4.398, 9.685, 6.023], [8.314, 2.641, 5.187], [1.446, 11.114, 10.718], [0.457, 7.346, 3.823], [5.555, 9.362, 9.173], [2.257, 13.281, 5.088], [4.771, 11.743, 11.991], [3.915, 3.466, 11.801], [10.056, 9.346, 10.153], [10.852, 9.434, 3.754], [10.138, 4.024, 4.743], [12.365, 0.326, 7.209], [0.511, 5.754, 7.156], [6.759, 8.099, 3.129], [1.181, 12.55, 1.783], [11.788, 2.596, 7.256], [9.214, 5.676, 3.287], [4.29, 3.52, 5.664], [8.951, 3.524, 12.452], [1.144, 10.344, 0.873], [12.537, 6.507, 5.495], [9.02, 0.748, 9.602], [7.096, 3.241, 0.454], [12.671, 7.261, 13.154], [13.389, 10.615, 12.395], [0.62, 3.273, 4.174], [10.835, 5.76, 9.908], [4.438, 8.286, 2.762], [1.439, 13.479, 10.628], [0.239, 12.743, 3.909], [10.948, 12.974, 2.078], [4.346, 0.382, 0.925], [2.317, 5.598, 1.221], [11.529, 0.703, 12.27], [2.231, 12.19, 7.154], [9.71, 7.537, 8.768], [11.843, 5.141, 0.2], [5.275, 1.375, 5.834], [9.052, 8.238, 13.263], [7.357, 2.288, 8.972]]}}, "notes_on_the_results": {"why_null": "Values of r2scan_gap_ev and hse06_gap_ev that aren't known to be sound are left out."}, "run_times": ["the first learned potential's quench at 0.5 K/ps in LAMMPS, 4 melts to a run, 4 runs (399 to 401 atoms): 5,650 to 8,356 s each on 4 vCPUs (AMD EPYC).", "the second learned potential's quench at 0.5 K/ps in LAMMPS, 16 melts to a run: 6,845 s on 16 vCPUs (AMD EPYC).", "the second learned potential's quench of small cells in LAMMPS, 6 cells to a run: 101 s on 8 vCPUs (Intel Xeon).", "r²SCAN-D3 relaxation of the atoms in the DFT code, 6 cells to a run: 811 s on 16 vCPUs (Intel Xeon).", "HSE06 single point, 6 cells to a run: 135 s on 16 vCPUs (AMD EPYC).", "r²SCAN-D3 single point, 6 cells to a run: 98 s on 16 vCPUs (Intel Xeon)."]}